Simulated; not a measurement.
{"title": "Ordered monolayers of R–PO(OH)₂ (R = 1H,1H,2H,2H-perfluorodecyl) on bare Ag(111)", "method": "Plane-wave PAW DFT in VASP 6.6.1, at 0 K with no vibrations. rev-vdW-DF2 relaxed the structures, and r²SCAN+rVV10, optB88-vdW and BEEF-vdW are single points on those. The three vdW-DFs use VASP's recommended PAW datasets at 500 eV, and r²SCAN+rVV10 harder ones at 600 eV. The single points have real-space projectors, a dipole correction and on a metal a finer mesh of k-points than the relaxations. Smearing is Gaussian, of 0.15 eV on a metal and otherwise 0.03, and energies are extrapolated to none. At each density, rigid molecules with extended chains were packed from random starts, the learned potential PET-MAD-S with D3 relaxed and varied the best of those, and DFT relaxed the lowest few. The free molecule is the lowest of up to four conformers, with its chain extended.", "known_errors": "This kind of calculation missed our marks against measured monolayers, each of which was compared at its measured density, or else at the one with the lowest energy per molecule. For 33 layers the change of work function was off by 0.5 to 0.6 eV (69 to 87%, by the functional), mostly too negative, which is about as poor as guessing one value. Only 8 of those were measured from a clean face, and there rev-vdW-DF2 was off by 0.4 eV (56%). The tilts of 22 were off by 23° (109%), mostly too large. The thicknesses of 13 were off by 18%, and the densities of 18 by 19%, both mostly too small. The energies are unchecked. A second, harder search of 55 random layers found a packing over 0.1 eV lower for 3 of them, by up to 0.3 eV (16%). It moved their changes of work function, which depend strongly on the packing, by about 0.14 eV (12%) on average, and by up to 1.6 eV. Finer k-points moved 16 layers' energies by at most 0.02 eV (0.3% on average). The layer is a perfect crystal with at most three molecules in its cell, on a flat face. So small a cell can space the heads unevenly, which overstates a layer's crowding. A real layer has disordered chains, domains and pinholes, and may rebuild the face, as thiolates do on Cu, Ag and Au by binding adatoms. The search started from the stated form of the head, with acidic protons free to move, so another form may be lower. No barrier to forming the layer, or to its falling apart, was calculated. The energies leave out the entropy that a gas loses on binding, and any solvent, so they don't by themselves say which density forms. ", "face": {"name": "bare Ag(111)", "made": "The slab was cut from the bulk crystal, with 4 atomic layers. The lowest 2 are held at the bulk's places. It keeps the lattice constants of r²SCAN+rVV10, and was relaxed again in each layer's own cell."}, "molecule": {"formula": "C₁₀H₆F₁₇O₃P", "smiles": "OP(=O)(O)CCC(F)(F)C(F)(F)C(F)(F)C(F)(F)C(F)(F)C(F)(F)C(F)(F)C(F)(F)F", "R": "1H,1H,2H,2H-perfluorodecyl"}, "equation": "R–PO(OH)₂ → RPO₃* + H₂", "notation": "* marks what is on the face, and a negative energy is downhill from the clean face and the gas. A tilt is from the face's normal, and the thickness runs from the clean face's highest atom to each molecule's highest, both other than H, and is averaged over the cell's molecules. The change of work function is that of the vacuum level over the face, against that under the slab.", "layers": [{"molecules_per_nm²": 3.47, "area_per_molecule_Å²": 28.8, "molecules_in_the_cell": 1, "k_points": "8×8", "energy_of_the_equation_per_molecule_eV": {"rev-vdW-DF2": -0.54, "r²SCAN+rVV10": -1.02, "optB88-vdW": -1.22, "BEEF-vdW": -0.61}, "energy_per_area_in_rev-vdW-DF2_eV_per_nm²": -1.9, "change_of_work_function_eV": {"rev-vdW-DF2": 2.12, "r²SCAN+rVV10": 2.29, "optB88-vdW": 2.18, "BEEF-vdW": 2.43}, "work_function_of_the_clean_slab_eV": {"rev-vdW-DF2": 4.76, "r²SCAN+rVV10": 4.51, "optB88-vdW": 4.77, "BEEF-vdW": 4.63}, "tilt_of_each_tail_degrees": [25], "thickness_Å": 15.6, "gauche_bonds_within_the_cell's_tails": 0, "each_molecule's_bonds_to_the_face_Å": ["O–Ag 2.25, O–Ag 2.26, O–Ag 2.30, O–Ag 2.42, O–Ag 2.46, O–Ag 2.48"], "packings_relaxed_with_the_potential": 79, "DFT's_other_packings_above_it_eV_per_molecule": [0.01, 0.01]}, {"molecules_per_nm²": 2.78, "area_per_molecule_Å²": 36.0, "molecules_in_the_cell": 1, "k_points": "6×9", "energy_of_the_equation_per_molecule_eV": {"rev-vdW-DF2": -0.52, "r²SCAN+rVV10": -1.05, "optB88-vdW": -1.16, "BEEF-vdW": -0.44}, "energy_per_area_in_rev-vdW-DF2_eV_per_nm²": -1.4, "change_of_work_function_eV": {"rev-vdW-DF2": 1.96, "r²SCAN+rVV10": 2.11, "optB88-vdW": 2.02, "BEEF-vdW": 2.21}, "work_function_of_the_clean_slab_eV": {"rev-vdW-DF2": 4.77, "r²SCAN+rVV10": 4.53, "optB88-vdW": 4.79, "BEEF-vdW": 4.65}, "tilt_of_each_tail_degrees": [49], "thickness_Å": 12.8, "gauche_bonds_within_the_cell's_tails": 0, "each_molecule's_bonds_to_the_face_Å": ["O–Ag 2.27, O–Ag 2.29, O–Ag 2.36, O–Ag 2.37, O–Ag 2.41"], "packings_relaxed_with_the_potential": 80, "DFT's_other_packings_above_it_eV_per_molecule": [0.0, 0.0]}, {"molecules_per_nm²": 2.32, "area_per_molecule_Å²": 43.2, "molecules_in_the_cell": 1, "k_points": "6×7", "energy_of_the_equation_per_molecule_eV": {"rev-vdW-DF2": -0.46, "r²SCAN+rVV10": -0.93, "optB88-vdW": -1.04, "BEEF-vdW": -0.35}, "energy_per_area_in_rev-vdW-DF2_eV_per_nm²": -1.1, "change_of_work_function_eV": {"rev-vdW-DF2": 1.78, "r²SCAN+rVV10": 1.91, "optB88-vdW": 1.82, "BEEF-vdW": 2.0}, "work_function_of_the_clean_slab_eV": {"rev-vdW-DF2": 4.77, "r²SCAN+rVV10": 4.52, "optB88-vdW": 4.78, "BEEF-vdW": 4.63}, "tilt_of_each_tail_degrees": [57], "thickness_Å": 11.4, "gauche_bonds_within_the_cell's_tails": 0, "each_molecule's_bonds_to_the_face_Å": ["O–Ag 2.25, O–Ag 2.26, O–Ag 2.27, O–Ag 2.31"], "packings_relaxed_with_the_potential": 80, "DFT's_other_packings_above_it_eV_per_molecule": [0.0, 0.02]}], "between_the_densities": {"molecules_per_nm²_with_the_lowest_energy_per_molecule": {"rev-vdW-DF2": 3.47, "r²SCAN+rVV10": 2.78, "optB88-vdW": 3.47, "BEEF-vdW": 3.47}, "one_density_is_within_0.05_eV_of_the_lowest_in_every_method": true, "energy_of_each_added_molecule_eV": {"from 2.32 to 2.78 per nm²": {"rev-vdW-DF2": -0.8, "r²SCAN+rVV10": -1.6, "optB88-vdW": -1.7, "BEEF-vdW": -0.9}, "from 2.78 to 3.47 per nm²": {"rev-vdW-DF2": -0.6, "r²SCAN+rVV10": -0.9, "optB88-vdW": -1.5, "BEEF-vdW": -1.3}}, "note": "An added molecule's energy is a small difference between two layers, which magnifies their errors several times."}, "structure_of_one_layer": {"molecules_per_nm²": 3.47, "cell_Å": [[2.883, 4.993, 0.0], [-2.883, 4.993, 0.0], [0.0, 0.0, 42.0]], "atoms_Å": ["Ag -1.44 4.16 1.00 held", "Ag 0.00 3.33 3.35 held", "Ag 1.43 2.48 5.72", "Ag -0.03 6.69 7.98", "Ag 0.00 1.66 1.00 held", "Ag -1.44 5.82 3.35 held", "Ag -0.00 4.99 5.67", "Ag 1.47 4.16 7.95", "Ag 0.00 6.66 1.00 held", "Ag 1.44 5.82 3.35 held", "Ag 2.88 5.02 5.73", "Ag -1.47 4.14 8.00", "Ag 1.44 4.16 1.00 held", "Ag 0.00 8.32 3.35 held", "Ag 1.47 7.48 5.74", "Ag -0.01 1.64 8.79", "O 0.63 3.65 9.98", "P -0.01 4.97 10.52", "O -1.51 5.06 10.11", "O 0.79 6.21 10.04", "C 0.14 4.90 12.32", "C -0.36 3.58 12.92", "C 0.20 3.43 14.32", "F -0.11 4.55 15.06", "F 1.59 3.35 14.27", "C -0.30 2.17 15.09", "F -1.67 2.22 15.11", "F 0.07 1.07 14.35", "C 0.24 2.00 16.55", "F 0.01 3.17 17.22", "F 1.58 1.76 16.49", "C -0.42 0.86 17.39", "F -0.32 -0.31 16.70", "F -1.74 1.16 17.56", "C 0.26 0.65 18.82", "F 1.02 1.74 19.14", "F 1.08 -0.44 18.75", "C -0.78 0.42 19.97", "F -1.49 1.58 20.13", "F -1.62 -0.58 19.59", "C -0.16 0.03 21.35", "F 0.82 0.92 21.69", "F 0.37 -1.22 21.27", "C -1.19 0.02 22.54", "F -0.57 -0.48 23.63", "F -2.25 -0.76 22.24", "F -1.63 1.26 22.83", "H -0.38 5.77 12.75", "H 1.22 5.03 12.51", "H -0.01 2.72 12.32", "H -1.46 3.55 12.96"]}, "run_times": ["rev-vdW-DF2 relaxation of a molecule in VASP, with the learned potential PET-MAD-S choosing the steps, 3 runs (37 atoms): 749 to 2,086 s each on 32 vCPUs (AMD EPYC).", "single points of a molecule in VASP, in rev-vdW-DF2, optB88-vdW, BEEF-vdW (37 atoms): 1,159 s on 32 vCPUs (AMD EPYC).", "single points of a molecule in VASP, in r²SCAN+rVV10 (37 atoms): 684 s on 32 vCPUs (AMD EPYC).", "rev-vdW-DF2 relaxation of a molecule in VASP, with the learned potential PET-MAD-S choosing the steps (2 atoms): 160 s on 8 vCPUs (AMD EPYC).", "single points of a molecule in VASP, in rev-vdW-DF2, optB88-vdW, BEEF-vdW (2 atoms): 206 s on 8 vCPUs (AMD EPYC).", "single points of a molecule in VASP, in r²SCAN+rVV10 (2 atoms): 183 s on 8 vCPUs (AMD EPYC).", "search over packings with the learned potential PET-MAD-S and D3, 3 runs (51 to 59 atoms): 235 to 406 s each on 16 vCPUs (Intel Xeon).", "rev-vdW-DF2 relaxation in VASP, with the learned potential PET-MAD-S choosing the steps, 9 runs (51 to 59 atoms): 1,367 to 4,106 s each on 32 vCPUs (AMD EPYC, Intel Xeon).", "rev-vdW-DF2 relaxation in VASP, with the learned potential PET-MAD-S choosing the steps, 6 runs (16 to 24 atoms): 478 to 1,703 s each on 16 vCPUs (AMD EPYC, Intel Xeon).", "single points in VASP, in rev-vdW-DF2, optB88-vdW, BEEF-vdW, 3 runs (51 to 59 atoms): 1,211 to 3,430 s each on 32 vCPUs (AMD EPYC, Intel Xeon).", "single points in VASP, in r²SCAN+rVV10, 6 runs (16 to 59 atoms): 1,772 to 8,244 s each on 32 vCPUs (AMD EPYC, Intel Xeon).", "single points in VASP, in rev-vdW-DF2, with spin, 3 runs (51 to 59 atoms): 590 to 835 s each on 32 vCPUs (AMD EPYC).", "single points in VASP, in rev-vdW-DF2, optB88-vdW, BEEF-vdW, 3 runs (16 to 24 atoms): 1,177 to 2,822 s each on 16 vCPUs (AMD EPYC)."]}